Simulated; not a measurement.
{"material": "P6₃/mmc BN(0001) on Pnma SnS(100)", "family": "junctions of semiconductors and insulators", "design": {"substrate": "SnS", "film": "BN", "fit": 1}, "method": "One abrupt interface between two stoichiometric slabs in vacuum, at 0 K, with the film strained to the substrate. Each crystal was relaxed beforehand in r²SCAN+rVV10 in VASP. The learned potential PET-MAD ranked its faces and endings, and with D3 chose the arrangement, and but for a ferromagnet set the film's thinning and inner displacements and each slab's far face, which DFT holds as they are. r²SCAN+rVV10 in our DFT code (PAW, 480 eV, dipole correction) relaxed up to 6 Å on each side of the interface, and the same atoms of each slab alone, for up to three pairs of endings. The values are those of the pair with the highest work of separation less what its two cuts cost in the potential. Band edges are those of the unstrained bulk crystals in HSE06, plus any spin–orbit shift from r²SCAN in VASP, lined up by the atoms' potentials in each slab's middle, and followed to the interface along any field there.", "check_against_measurements": {"summary": "The valence offsets were compared with published measurements on 103 pairs, whatever face was measured, and the conduction offsets on 40, many of them derived from measured gaps. They were 0.91 and 0.93 eV off (root mean square). Half of the valence offsets were within 0.38 eV, but 19 missed by over 1 eV, and the worst by 3.9 eV. Sorted afterwards, those with a face that is said to be made neutral by a partly filled plane, or with a warning of a field, did no better than predicting no change, and those with a gap of over 6 eV were about 1.2 eV off. The work and the dipole are unchecked. About a fifth of the library was added after this comparison: most of its magnets, ordered alloys and semimetals, every crystal of over 24 atoms, and those with Pr, Nd or a noble gas.", "properties": {"valence offset": {"bar": "missed, with a mean error in a change of 0.92 eV, against a bar of 0.35 and 1.76 for predicting no change", "least_change_taken_as_resolved": "0.95 eV"}, "conduction offset": {"bar": "missed, with a mean error in a change of 0.70 eV, against a bar of 0.35 and 1.42 for predicting no change", "least_change_taken_as_resolved": "0.95 eV"}}}, "warnings": ["Nothing tests whether the two crystals would react, or whether this interface could be grown. Other faces, endings or oxygen contents can give very different values."], "substrate": {"formula": "SnS", "space_group": "Pnma", "lattice_lengths_A": [11.164, 3.962, 4.426], "face": "(100)", "cells_in_the_ending": 1, "outer_planes_before_relaxing": "Sn, S at 0.3 Å, S at 2.6 Å, Sn at 2.9 Å", "hse06_gap_eV": 1.23, "spin_orbit_coupling_included": true, "bare_ionisation_energy_eV": 4.74, "bare_electron_affinity_eV": 3.51}, "film": {"formula": "BN", "space_group": "P6_3/mmc", "lattice_lengths_A": [2.502, 2.502, 6.471], "face": "(0001)", "cells_in_the_ending": 1, "outer_planes_before_relaxing": "BN, BN at 3.2 Å", "hse06_gap_eV": 5.52, "spin_orbit_coupling_included": false, "bare_ionisation_energy_eV": 6.57, "bare_electron_affinity_eV": 1.05}, "fit": "13 cells of BN(0001) on 4 of SnS(100), with [2-750] along [001], in 70.1 Å² and 220 atoms; the film is strained by +1.4% and −1.9% in the plane and +0.4% along its normal", "values": {"valence_offset_eV": -2.12, "conduction_offset_eV": 2.17, "work_of_separation_J_per_m2": 0.32, "shortest_distance_across_A": 3.5, "interface_dipole_eV": -0.29, "alignment": "straddling (type I), with the lower conduction edge in SnS and the higher valence edge in SnS"}, "standard_errors": {}, "definitions": {"valence_offset_eV": "The film's valence edge less the substrate's.", "conduction_offset_eV": "The film's conduction edge less the substrate's.", "work_of_separation_J_per_m2": "The energy to part the interface into two relaxed slabs, with the film still strained.", "shortest_distance_across_A": "The shortest distance between an atom of the substrate and one of the film.", "interface_dipole_eV": "How far joining raises the film's levels against the substrate's, from where a common vacuum level puts them."}, "search": ["the learned potential PET-MAD, with D3's dispersion, relaxed 32 placings, and has a work of separation of 0.28 J/m² for this one", "SnS ends, before relaxing and in one cell of its face, in Sn, S at 0.3 Å, S at 2.6 Å, Sn at 2.9 Å", "BN ends, before relaxing and in one cell of its face, in BN, BN at 3.2 Å"], "other_endings": [], "bonding": "shortest distance across 3.50 Å (B–Sn, the film's atom first); contacts within 1.17 times their covalent radii and 0.7 Å of both atoms' shortest: none", "structure": {"cell_A": [[0.0, 8.852, 0.0], [-7.924, -4.426, 0.0], [0.0, 0.0, 53.76]], "symbols": "Sn S S Sn Sn S S Sn Sn S S Sn Sn S S Sn Sn S S Sn Sn S S Sn Sn S S Sn Sn S S Sn Sn S S Sn Sn S S Sn Sn S S Sn Sn S S Sn Sn S S Sn Sn S S Sn Sn S S Sn Sn S S Sn B N B N B N B N B N B N B N B N B N B N B N B N B N B N B N B N B N B N B N B N B N B N B N B N B N B N B N B N B N B N B N B N B N B N B N B N B N B N B N B N B N B N B N B N B N B N B N B N B N B N B N B N B N B N B N B N B N B N B N B N B N B N B N B N B N B N B N B N B N B N B N B N B N B N B N B N B N B N", "substrate_atoms": 64, "positions_from_the_learned_potential_A": [[-1.0, 3.97, 7.02], [-2.98, 2.23, 7.38], [-1.0, 4.43, 9.59], [-2.98, 1.74, 9.93], [-0.99, 2.77, 12.63], [-2.97, 0.07, 12.98], [-0.99, 2.28, 15.22], [-2.97, 0.56, 15.57], [-0.99, 3.87, 18.21], [-2.97, 2.14, 18.56], [-0.99, 4.36, 20.8], [-2.97, 1.66, 21.15], [-0.98, 2.69, 23.86], [-2.96, 0.01, 24.16], [-0.98, 2.25, 26.44], [-2.95, 0.49, 26.71], [-1.0, -0.46, 7.02], [-2.98, 6.66, 7.38], [-1.0, 0.01, 9.59], [-2.98, 6.16, 9.93], [-0.99, 7.2, 12.63], [-2.97, 4.5, 12.98], [-0.99, 6.71, 15.22], [-2.97, 4.98, 15.57], [-0.99, 8.3, 18.21], [-2.97, 6.57, 18.56], [-0.99, -0.07, 20.8], [-2.97, 6.08, 21.15], [-0.98, 7.1, 23.87], [-2.96, 4.44, 24.16], [-0.97, 6.65, 26.45], [-2.96, 4.89, 26.71], [-4.96, -0.46, 7.02], [-6.94, -2.19, 7.38], [-4.96, 0.01, 9.59], [-6.94, -2.69, 9.93], [-4.95, -1.66, 12.63], [-6.93, 4.5, 12.98], [-4.95, -2.14, 15.22], [-6.93, -3.87, 15.57], [-4.95, -0.56, 18.21], [-6.93, -2.28, 18.56], [-4.95, -0.07, 20.8], [-6.93, -2.77, 21.15], [-4.93, -1.74, 23.87], [-6.92, 4.44, 24.15], [-4.94, -2.19, 26.45], [-6.93, 4.89, 26.7], [-4.96, 3.97, 7.02], [-6.94, 2.23, 7.38], [-4.96, 4.43, 9.59], [-6.94, 1.74, 9.93], [-4.95, 2.77, 12.63], [-6.93, 0.07, 12.98], [-4.95, 2.28, 15.22], [-6.93, 0.56, 15.57], [-4.95, 3.87, 18.21], [-6.93, 2.14, 18.56], [-4.95, 4.36, 20.8], [-6.93, 1.66, 21.15], [-4.94, 2.69, 23.87], [-6.92, 0.01, 24.15], [-4.94, 2.24, 26.45], [-6.91, 0.46, 26.7], [-4.46, 3.41, 46.74], [-5.87, 3.75, 46.74], [-5.91, 3.76, 43.41], [-4.5, 3.42, 43.41], [-4.48, 3.41, 40.05], [-5.9, 3.74, 40.05], [-5.9, 3.75, 36.81], [-4.48, 3.41, 36.81], [-4.49, 3.38, 33.46], [-5.9, 3.72, 33.46], [-5.95, 3.75, 30.08], [-4.53, 3.41, 30.08], [-6.28, 5.11, 46.74], [-7.7, -3.4, 46.74], [-7.74, -3.39, 43.41], [-6.32, 5.13, 43.41], [-6.31, 5.11, 40.05], [-7.73, -3.41, 40.05], [-7.73, -3.4, 36.81], [-6.31, 5.11, 36.81], [-6.32, 5.09, 33.46], [-7.73, -3.43, 33.46], [-7.78, -3.4, 30.1], [-6.36, 5.12, 30.1], [-3.85, 5.8, 46.74], [-5.26, -2.72, 46.74], [-5.3, -2.71, 43.41], [-3.89, 5.81, 43.41], [-3.88, 5.79, 40.05], [-5.29, -2.72, 40.05], [-5.29, -2.72, 36.81], [-3.87, 5.8, 36.81], [-3.88, 5.77, 33.46], [-5.3, -2.75, 33.46], [-5.34, -2.72, 30.11], [-3.92, 5.8, 30.11], [-0.19, 2.39, 46.74], [-1.6, 2.72, 46.74], [-1.64, 2.74, 43.41], [-0.23, 2.4, 43.41], [-0.22, 2.39, 40.05], [-1.63, 2.72, 40.05], [-1.63, 2.72, 36.81], [-0.22, 2.39, 36.81], [-0.22, 2.36, 33.46], [-1.64, 2.7, 33.46], [-1.68, 2.73, 30.09], [-0.27, 2.39, 30.11], [-5.67, -1.35, 46.74], [-7.09, -1.02, 46.74], [-7.13, -1.01, 43.41], [-5.72, -1.34, 43.41], [-5.7, -1.36, 40.05], [-7.12, -1.02, 40.05], [-7.12, -1.02, 36.81], [-5.7, -1.35, 36.81], [-5.71, -1.38, 33.46], [-7.12, -1.05, 33.46], [-7.17, -1.02, 30.12], [-5.75, -1.35, 30.12], [-3.24, -0.67, 46.74], [-4.65, -0.34, 46.74], [-4.69, -0.33, 43.41], [-3.28, -0.66, 43.41], [-3.27, -0.68, 40.05], [-4.68, -0.34, 40.05], [-4.68, -0.34, 36.81], [-3.26, -0.67, 36.81], [-3.27, -0.7, 33.46], [-4.69, -0.37, 33.46], [-4.73, -0.34, 30.11], [-3.31, -0.67, 30.12], [-2.02, 4.09, 46.74], [-3.43, 4.43, 46.74], [-3.47, 4.44, 43.41], [-2.06, 4.1, 43.41], [-2.05, 4.09, 40.05], [-3.46, 4.42, 40.05], [-3.46, 4.43, 36.81], [-2.04, 4.09, 36.81], [-2.05, 4.07, 33.46], [-3.47, 4.4, 33.46], [-3.51, 4.43, 30.1], [-2.09, 4.09, 30.11], [-7.5, 0.35, 46.74], [-0.99, 5.11, 46.74], [-1.03, 5.12, 43.41], [-7.54, 0.36, 43.41], [-7.53, 0.35, 40.05], [-1.02, 5.11, 40.05], [-1.02, 5.11, 36.81], [-7.53, 0.35, 36.81], [-7.54, 0.32, 33.47], [-1.03, 5.08, 33.46], [-1.07, 5.11, 30.12], [-7.58, 0.35, 30.13], [-5.07, 1.03, 46.74], [-6.48, 1.36, 46.74], [-6.52, 1.37, 43.41], [-5.11, 1.04, 43.41], [-5.09, 1.03, 40.05], [-6.51, 1.36, 40.05], [-6.51, 1.36, 36.81], [-5.09, 1.03, 36.81], [-5.1, 1.0, 33.46], [-6.51, 1.34, 33.46], [-6.56, 1.37, 30.1], [-5.14, 1.03, 30.09], [-2.63, 1.71, 46.74], [-4.04, 2.04, 46.74], [-4.08, 2.06, 43.41], [-2.67, 1.72, 43.41], [-2.66, 1.71, 40.05], [-4.07, 2.04, 40.05], [-4.07, 2.04, 36.81], [-2.65, 1.71, 36.81], [-2.66, 1.68, 33.46], [-4.08, 2.02, 33.46], [-4.12, 2.05, 30.08], [-2.7, 1.71, 30.08], [-1.41, 6.48, 46.74], [-2.82, 6.81, 46.74], [-2.86, 6.82, 43.41], [-1.45, 6.49, 43.41], [-1.44, 6.47, 40.05], [-2.85, 6.81, 40.05], [-2.85, 6.81, 36.81], [-1.43, 6.48, 36.81], [-1.44, 6.45, 33.46], [-2.86, 6.78, 33.46], [-2.9, 6.81, 30.12], [-1.49, 6.48, 30.12], [-6.89, 2.73, 46.74], [-0.39, 7.49, 46.74], [-0.43, 7.5, 43.41], [-6.93, 2.74, 43.41], [-6.92, 2.73, 40.05], [-0.41, 7.49, 40.05], [-0.41, 7.49, 36.81], [-6.92, 2.73, 36.81], [-6.93, 2.7, 33.46], [-0.42, 7.46, 33.46], [-0.46, 7.49, 30.09], [-6.97, 2.73, 30.08], [-0.8, 0.01, 46.74], [-2.21, 0.34, 46.74], [-2.25, 0.35, 43.41], [-0.84, 0.02, 43.41], [-0.83, 0.01, 40.05], [-2.24, 0.34, 40.05], [-2.24, 0.34, 36.81], [-0.83, 0.01, 36.81], [-0.83, -0.02, 33.46], [-2.25, 0.31, 33.46], [-2.29, 0.34, 30.09], [-0.87, 0.01, 30.08]], "relaxed_positions_A": [[-1.0, 3.97, 7.02], [-2.98, 2.23, 7.38], [-1.0, 4.43, 9.59], [-2.98, 1.74, 9.93], [-0.99, 2.77, 12.63], [-2.97, 0.07, 12.98], [-0.99, 2.28, 15.22], [-2.97, 0.56, 15.57], [-0.99, 3.87, 18.21], [-2.97, 2.14, 18.56], [-0.99, 4.36, 20.8], [-2.97, 1.66, 21.15], [-0.99, 2.73, 23.82], [-2.97, 0.03, 24.15], [-0.99, 2.25, 26.39], [-2.97, 0.5, 26.7], [-1.0, -0.46, 7.02], [-2.98, 6.66, 7.38], [-1.0, 0.01, 9.59], [-2.98, 6.16, 9.93], [-0.99, 7.2, 12.63], [-2.97, 4.5, 12.98], [-0.99, 6.71, 15.22], [-2.97, 4.98, 15.57], [-0.99, 8.3, 18.21], [-2.97, 6.57, 18.56], [-0.99, -0.07, 20.8], [-2.97, 6.08, 21.15], [-0.99, 7.14, 23.83], [-2.97, 4.47, 24.15], [-0.99, 6.66, 26.4], [-2.97, 4.91, 26.71], [-4.96, -0.46, 7.02], [-6.94, -2.19, 7.38], [-4.96, 0.01, 9.59], [-6.94, -2.69, 9.93], [-4.95, -1.66, 12.63], [-6.93, 4.5, 12.98], [-4.95, -2.14, 15.22], [-6.93, -3.87, 15.57], [-4.95, -0.56, 18.21], [-6.93, -2.28, 18.56], [-4.95, -0.07, 20.8], [-6.93, -2.77, 21.15], [-4.95, -1.71, 23.83], [-6.94, 4.46, 24.14], [-4.96, -2.19, 26.4], [-6.94, 4.91, 26.7], [-4.96, 3.97, 7.02], [-6.94, 2.23, 7.38], [-4.96, 4.43, 9.59], [-6.94, 1.74, 9.93], [-4.95, 2.77, 12.63], [-6.93, 0.07, 12.98], [-4.95, 2.28, 15.22], [-6.93, 0.56, 15.57], [-4.95, 3.87, 18.21], [-6.93, 2.14, 18.56], [-4.95, 4.36, 20.8], [-6.93, 1.66, 21.15], [-4.95, 2.73, 23.82], [-6.93, 0.03, 24.15], [-4.95, 2.25, 26.39], [-6.92, 0.49, 26.7], [-4.49, 3.44, 46.66], [-5.91, 3.78, 46.65], [-5.95, 3.79, 43.33], [-4.53, 3.45, 43.33], [-4.52, 3.44, 39.97], [-5.94, 3.77, 39.97], [-5.93, 3.78, 36.72], [-4.52, 3.44, 36.72], [-4.49, 3.38, 33.43], [-5.91, 3.72, 33.43], [-5.94, 3.75, 30.13], [-4.53, 3.41, 30.14], [-6.32, 5.14, 46.66], [-7.74, -3.37, 46.65], [-7.78, -3.36, 43.33], [-6.36, 5.16, 43.33], [-6.35, 5.14, 39.97], [-7.76, -3.38, 39.97], [-7.76, -3.37, 36.72], [-6.35, 5.14, 36.72], [-6.32, 5.08, 33.43], [-7.73, -3.43, 33.43], [-7.77, -3.4, 30.14], [-6.36, 5.12, 30.16], [-3.88, 5.82, 46.66], [-5.3, -2.69, 46.65], [-5.34, -2.68, 43.33], [-3.92, 5.84, 43.33], [-3.91, 5.82, 39.97], [-5.33, -2.7, 39.97], [-5.32, -2.69, 36.72], [-3.91, 5.82, 36.72], [-3.88, 5.77, 33.43], [-5.3, -2.75, 33.43], [-5.33, -2.72, 30.16], [-3.92, 5.8, 30.16], [-0.22, 2.42, 46.66], [-1.64, 2.75, 46.65], [-1.68, 2.77, 43.33], [-0.26, 2.43, 43.33], [-0.25, 2.42, 39.97], [-1.67, 2.75, 39.97], [-1.67, 2.75, 36.72], [-0.25, 2.42, 36.72], [-0.22, 2.36, 33.43], [-1.64, 2.7, 33.43], [-1.67, 2.73, 30.14], [-0.26, 2.39, 30.15], [-5.71, -1.32, 46.66], [-7.13, -0.99, 46.65], [-7.17, -0.98, 43.33], [-5.75, -1.31, 43.33], [-5.74, -1.33, 39.97], [-7.16, -0.99, 39.97], [-7.15, -0.99, 36.72], [-5.74, -1.32, 36.72], [-5.71, -1.38, 33.43], [-7.12, -1.05, 33.43], [-7.16, -1.02, 30.17], [-5.75, -1.35, 30.17], [-3.27, -0.64, 46.66], [-4.69, -0.31, 46.65], [-4.73, -0.3, 43.33], [-3.31, -0.63, 43.33], [-3.3, -0.65, 39.97], [-4.72, -0.31, 39.97], [-4.72, -0.31, 36.72], [-3.3, -0.64, 36.72], [-3.27, -0.7, 33.43], [-4.69, -0.37, 33.43], [-4.72, -0.34, 30.15], [-3.31, -0.67, 30.16], [-2.05, 4.12, 46.66], [-3.47, 4.46, 46.65], [-3.51, 4.47, 43.33], [-2.09, 4.13, 43.33], [-2.08, 4.12, 39.97], [-3.5, 4.45, 39.97], [-3.5, 4.46, 36.72], [-2.08, 4.12, 36.72], [-2.05, 4.06, 33.43], [-3.47, 4.4, 33.43], [-3.5, 4.43, 30.15], [-2.09, 4.09, 30.17], [-7.54, 0.38, 46.66], [-1.03, 5.14, 46.65], [-1.07, 5.15, 43.33], [-7.58, 0.39, 43.33], [-7.57, 0.38, 39.97], [-1.06, 5.14, 39.97], [-1.06, 5.14, 36.72], [-7.57, 0.38, 36.72], [-7.54, 0.32, 33.43], [-1.03, 5.08, 33.43], [-1.07, 5.11, 30.18], [-7.58, 0.35, 30.18], [-5.1, 1.06, 46.66], [-6.52, 1.39, 46.65], [-6.56, 1.4, 43.33], [-5.14, 1.07, 43.33], [-5.13, 1.06, 39.97], [-6.55, 1.39, 39.97], [-6.54, 1.39, 36.72], [-5.13, 1.06, 36.72], [-5.1, 1.0, 33.43], [-6.51, 1.33, 33.43], [-6.55, 1.37, 30.15], [-5.14, 1.03, 30.13], [-2.66, 1.74, 46.66], [-4.08, 2.07, 46.65], [-4.12, 2.08, 43.33], [-2.7, 1.75, 43.33], [-2.69, 1.74, 39.97], [-4.11, 2.07, 39.97], [-4.11, 2.07, 36.72], [-2.69, 1.74, 36.72], [-2.66, 1.68, 33.43], [-4.08, 2.01, 33.42], [-4.12, 2.05, 30.12], [-2.7, 1.71, 30.12], [-1.44, 6.51, 46.66], [-2.86, 6.84, 46.65], [-2.9, 6.85, 43.33], [-1.48, 6.52, 43.33], [-1.47, 6.5, 39.97], [-2.89, 6.84, 39.97], [-2.89, 6.84, 36.72], [-1.47, 6.51, 36.72], [-1.44, 6.45, 33.43], [-2.86, 6.78, 33.43], [-2.89, 6.81, 30.16], [-1.48, 6.48, 30.16], [-6.93, 2.76, 46.66], [-0.42, 7.52, 46.65], [-0.46, 7.53, 43.33], [-6.97, 2.77, 43.33], [-6.96, 2.76, 39.97], [-0.45, 7.52, 39.97], [-0.45, 7.52, 36.72], [-6.96, 2.76, 36.72], [-6.93, 2.7, 33.43], [-0.42, 7.46, 33.43], [-0.46, 7.49, 30.13], [-6.97, 2.73, 30.12], [-0.83, 0.04, 46.66], [-2.25, 0.37, 46.65], [-2.29, 0.38, 43.33], [-0.87, 0.05, 43.33], [-0.86, 0.03, 39.97], [-2.28, 0.37, 39.97], [-2.28, 0.37, 36.72], [-0.86, 0.04, 36.72], [-0.83, -0.02, 33.43], [-2.25, 0.31, 33.43], [-2.29, 0.34, 30.13], [-0.87, 0.01, 30.12]], "largest_force_eV_per_A": 0.014}, "run_times": ["structure search with the learned potential PET-MAD and D3 (220 atoms): 954 s on 16 vCPUs (AMD EPYC).", "r²SCAN+rVV10 potentials and edges of a bulk crystal in our DFT code, 2 runs (4 to 8 atoms): 3 to 8 s each on 16 vCPUs (AMD EPYC, Intel Xeon).", "HSE06 band edges of a bulk crystal in our DFT code, 2 runs (4 to 8 atoms): 4 to 20 s each on 16 vCPUs (AMD EPYC, Intel Xeon).", "r²SCAN+rVV10 relaxation of a slab in our DFT code, 3 runs (64 to 220 atoms): 40 to 313 s each on 16 vCPUs (AMD EPYC, Intel Xeon).", "r²SCAN+rVV10 single point of a slab in our DFT code, 3 runs (64 to 220 atoms): 65 to 404 s each on 16 vCPUs (AMD EPYC, Intel Xeon)."]}